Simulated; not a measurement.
{"formula": "Zr2WAl3", "space_group": "R-3m", "property": "orbital make-up of the electronic states", "method": {"name": "r²SCAN, with Löwdin's projections of the states", "program": "our DFT code", "known_error": "In our tests on 61 crystals, our DFT code and VASP agreed within 0.05 eV on a centre and 1 point on a share nine times in ten, but another choice of orbitals often changes a share by 10 to 60% of itself, and typically moves a centre by 0.1 eV, or by 0.3 for an early metal's d and 0.7 for a metal's p."}, "notes": ["Our DFT code projects the states on free atoms' orbitals, made orthogonal by Löwdin's method, and our own script averages over energy, so counts and shares are approximate.", "A shell's centre is the mean energy of the middle 80% of its filled states, over all its element's atoms, and its marks are the means around their 10% and 90% points. Its count includes its share of the bonds, so a formally empty shell has one too.", "Energies are from the Fermi level, and states are counted down to −17 eV. A shell may have gaps between its marks, so its centre is a mean and needn't be a level. Weight in a distant band can pull a mark far out, and the centre too.", "Densities of states are of both spins, and are converged to about 5%, except beside narrow peaks and in dips. Those at the Fermi level are averaged over about 0.1 eV, so beside a steep edge they take in its tail.", "The rest of the states lies in shells that aren't named, such as most elements' outer s, or in no orbital, as between the atoms. Most metals' empty p shells aren't projected on, so their neighbours' counts and shares take in part of that weight.", "These states are calculated without spin–orbit coupling, which would split W 5d."], "values": {"filled_shells": {"Zr 4d": {"electrons_per_atom": 3.0, "centre_eV": -1.71, "lower_mark_eV": -4.5, "upper_mark_eV": -0.2}, "W 5d": {"electrons_per_atom": 5.2, "centre_eV": -1.99, "lower_mark_eV": -4.3, "upper_mark_eV": -0.6}, "Al 3p": {"electrons_per_atom": 2.3, "centre_eV": -3.26, "lower_mark_eV": -7.0, "upper_mark_eV": -0.9}}, "states_at_the_fermi_level_per_eV_per_atom": 0.68, "mean_states_per_eV_per_atom_in_ranges_from_the_fermi_level": {"−1.5 to 0 eV": 0.71, "−0.3 to 0 eV": 0.72, "0 to 0.3 eV": 0.56, "0 to 1.5 eV": 0.59}, "shares_at_the_fermi_level_percent": {"Zr 4d": 60, "W 5d": 19, "Al 3p": 13, "the rest": 9}, "states_at_the_fermi_level_per_eV_per_atom_of_its_element": {"Zr 4d": 1.23, "W 5d": 0.76, "Al 3p": 0.17}}, "structure": {"cell": {"a": 5.317, "c": 13.144}, "sites": [["Zr", "6c", 0, 0, 0.3714], ["W", "3a", 0, 0, 0], ["Al", "9d", 0.5, 0, 0.5]], "relaxed_in": "r²SCAN", "starting_structure": "a guess, made by putting other elements into a known structure and scaling its cell"}, "ground_state": {"method": "r²SCAN", "program": "our DFT code", "energy_above_hull_meV_per_atom": 61, "magnetic_order": "none"}, "notes_on_the_results": {"notes": ["Within 1.5 eV of the Fermi level the density of states, per eV and atom and averaged over about 0.1 eV, is highest (0.88) at −1.35 eV. Within 1.5 eV of the Fermi level it is lowest (0.40) at +1.35 eV."]}, "run_times": {"this_property": ["Our DFT code, r²SCAN single point with density of states (6 atoms, 8×8×8 k-mesh, 15×15×15 k-mesh for the density of states): 10 s on 16 vCPUs (AMD EPYC)."]}}